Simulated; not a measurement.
{"material": "amorphous Si₂₀Ge₁₇As₅Te₅₈", "family": "chalcogenide glasses", "design": {"Ge": 17, "As": 5, "Sb": 0, "Si": 20, "Ga": 0, "chalcogens": {"Te": 100}}, "nominal_atomic_percent": {"Si": 20, "Ge": 17, "As": 5, "Te": 58.0}, "method": "One small cell of this glass, which a learned potential quenched from the melt. r²SCAN-D3 in the DFT code relaxed the atoms without spin, in a cell whose volume the potential had set, and HSE06 was run on the result. A gap lies between a cell's highest filled and lowest empty levels at Γ. The gap without tail states leaves about four orbitals per hundred atoms out of each band. The formation energy is from the elements' crystals, with no correction. The quench is many orders of magnitude faster than any real melt's, and the glass has no hydrogen or pores, so a deposited film may be denser or lighter. This composition may crystallise or unmix when it is really melted. In tests r²SCAN-D3 lowered the potential's resting cells by 20 to 75 meV/atom, so the potential's structures are approximate.", "check_against_measurements": "None of these values has been checked against measurements.", "atoms_in_the_cell": {"As": 4, "Ge": 14, "Si": 16, "Te": 46}, "shows_crystalline_order": false, "formation_energy_ev_per_atom": 0.052, "r2scan_gap_ev": 0.274, "r2scan_gap_without_tail_states_ev": 1.153, "hse06_gap_ev": 0.463, "hse06_gap_without_tail_states_ev": 1.501, "relaxation": {"converged": true, "steps": 16, "energy_change_ev": -2.218, "largest_force_left_ev_per_angstrom": 0.049}, "structure_from_the_learned_potential": {"cubic_cell_side_angstrom": 13.979, "positions_angstrom": {"As": [[9.729, 7.201, 6.483], [13.727, 11.224, 1.927], [2.383, 11.985, 12.969], [4.325, 10.576, 12.324]], "Ge": [[2.651, 0.809, 11.349], [11.906, 4.423, 8.609], [9.941, 6.67, 1.143], [4.965, 4.424, 11.648], [6.499, 8.465, 1.389], [3.929, 9.171, 4.578], [13.018, 5.837, 3.078], [1.734, 12.349, 3.019], [4.4, 9.516, 0.567], [9.252, 13.969, 0.921], [3.14, 12.911, 6.645], [5.098, 9.452, 6.88], [4.177, 11.417, 8.431], [3.4, 5.704, 3.105]], "Si": [[9.808, 12.813, 4.666], [0.865, 10.427, 13.959], [1.09, 11.648, 10.99], [6.842, 7.537, 9.745], [1.338, 4.859, 10.122], [13.338, 5.414, 6.935], [10.279, 1.779, 5.923], [9.342, 9.592, 6.927], [13.169, 4.107, 10.695], [6.148, 2.26, 13.872], [3.28, 1.638, 4.695], [8.486, 9.893, 1.636], [13.302, 1.8, 11.211], [5.652, 12.577, 12.373], [9.767, 5.637, 8.401], [12.707, 4.826, 13.018]], "Te": [[11.894, 1.913, 7.845], [8.982, 6.496, 10.628], [0.469, 13.875, 9.787], [11.152, 10.874, 5.595], [10.916, 1.201, 11.618], [11.705, 7.168, 13.241], [8.026, 3.826, 7.969], [2.045, 10.13, 9.239], [1.93, 7.419, 4.663], [7.779, 2.199, 1.765], [1.805, 1.037, 2.732], [6.109, 7.0, 7.404], [8.619, 13.971, 6.556], [9.634, 10.133, 13.394], [7.246, 10.601, 5.906], [1.598, 6.059, 7.914], [5.004, 13.765, 4.979], [1.968, 1.292, 6.82], [5.128, 13.512, 10.033], [8.988, 3.864, 5.345], [0.388, 4.686, 0.998], [3.258, 3.183, 9.962], [8.121, 12.222, 2.757], [11.349, 0.681, 3.869], [4.843, 0.116, 0.259], [7.097, 10.037, 10.088], [13.735, 3.964, 4.921], [8.207, 12.554, 12.606], [1.373, 11.396, 5.444], [2.048, 8.331, 0.781], [1.681, 6.462, 11.973], [7.097, 2.855, 11.608], [10.823, 3.161, 13.636], [10.058, 8.506, 3.022], [4.199, 11.242, 2.557], [4.86, 7.069, 11.267], [13.218, 10.287, 12.02], [0.812, 1.75, 13.228], [10.615, 4.547, 2.515], [12.58, 13.268, 0.933], [4.441, 3.857, 4.83], [9.758, 10.264, 9.314], [5.722, 7.312, 3.627], [12.318, 7.651, 6.329], [4.305, 3.976, 0.176], [7.549, 6.45, 0.11]]}}, "structure_relaxed_by_dft": {"cubic_cell_side_angstrom": 13.979, "positions_angstrom": {"As": [[10.121, 7.154, 6.391], [13.922, 10.989, 2.05], [2.436, 12.041, 12.9], [4.45, 10.676, 12.363]], "Ge": [[2.771, 0.758, 11.415], [11.939, 4.385, 8.673], [10.083, 6.77, 0.885], [5.009, 4.478, 11.86], [6.461, 8.533, 1.707], [3.618, 9.336, 4.657], [13.052, 5.971, 2.865], [1.905, 12.304, 2.963], [4.586, 9.913, 0.737], [9.469, 0.142, 1.154], [3.131, 13.12, 6.68], [5.093, 9.522, 6.804], [4.156, 11.505, 8.305], [3.1, 5.943, 3.123]], "Si": [[9.915, 12.72, 4.656], [0.995, 10.438, 13.968], [1.051, 11.641, 10.979], [6.797, 7.517, 9.745], [1.44, 4.676, 10.349], [13.444, 5.448, 7.092], [10.01, 1.762, 5.847], [9.446, 9.477, 6.791], [13.273, 3.728, 10.712], [6.239, 2.455, 13.973], [3.072, 1.708, 4.643], [8.492, 9.878, 1.726], [13.262, 1.388, 11.143], [5.721, 12.711, 12.191], [9.81, 5.687, 8.336], [12.661, 4.428, 13.002]], "Te": [[11.412, 1.929, 7.931], [9.031, 6.617, 10.535], [0.172, 13.569, 9.521], [11.266, 10.716, 5.407], [10.83, 1.091, 11.525], [11.853, 6.844, 12.933], [7.895, 4.077, 7.963], [2.126, 10.14, 9.282], [1.914, 7.348, 5.108], [7.564, 1.993, 2.018], [1.588, 0.935, 2.736], [5.902, 7.015, 7.453], [8.647, 13.723, 6.56], [8.307, 9.944, 13.15], [7.349, 10.286, 5.643], [1.759, 5.922, 8.068], [4.99, 0.126, 5.135], [1.829, 1.422, 6.86], [5.441, 13.379, 9.735], [8.572, 3.761, 5.319], [0.436, 4.485, 0.966], [3.503, 3.125, 10.092], [8.185, 12.22, 2.732], [11.229, 0.746, 3.775], [4.557, 0.542, 13.59], [7.085, 10.063, 9.784], [13.494, 4.142, 4.905], [8.202, 12.804, 12.687], [1.553, 11.41, 5.447], [2.384, 8.513, 0.887], [1.796, 6.087, 12.345], [7.344, 3.263, 11.858], [10.845, 2.845, 13.857], [10.561, 8.725, 2.538], [4.542, 11.818, 2.538], [4.875, 7.081, 11.413], [13.255, 10.263, 12.093], [0.757, 1.322, 13.149], [10.668, 4.711, 2.34], [12.274, 12.724, 1.236], [4.373, 3.81, 4.252], [9.727, 10.343, 9.155], [5.553, 7.147, 3.698], [12.51, 7.791, 7.245], [4.427, 4.182, 0.409], [7.628, 6.91, 13.898]]}}, "run_times": ["a learned potential's quench at 0.5 K/ps in LAMMPS, 4 melts to a run, 4 runs (400 atoms): 6,121 to 6,643 s each on 4 vCPUs (AMD EPYC).", "a learned potential's quench of 6 small cells in LAMMPS (81 atoms): 235 s on 4 vCPUs (AMD EPYC).", "r²SCAN-D3 relaxation, 6 runs (79 to 81 atoms): 165 to 563 s each on 16 vCPUs (AMD EPYC, Intel Xeon).", "r²SCAN-D3 single point, 6 runs (79 to 81 atoms): 15 to 38 s each on 16 vCPUs (AMD EPYC, Intel Xeon).", "HSE06 single point, 6 runs (79 to 81 atoms): 27 to 94 s each on 16 vCPUs (AMD EPYC, Intel Xeon)."]}